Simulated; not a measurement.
{"material": "A monolayer of CuInP₂Se₆, of CuInP₂S₆'s type, at +4% biaxial strain, with 180° walls", "series": ["180° walls in a monolayer of CuInP₂Se₆: the biaxial strain changes"], "method": "Plane-wave PAW DFT in VASP, with static nuclei and no spin or spin–orbit coupling, for a free-standing layer. The layer's type of structure is assumed, and it may never have been made in that form. Stripes of the two polarities, with two uncharged walls along the first lattice vector, are relaxed in r²SCAN+rVV10, PBEsol and LDA, each on its own uniform layer's lattice, at 600 eV and 5×2 k-points in the wider cell. The starts aren't shaken, so a wall may be at a minimum or at the top of its barrier to motion, and no reconstruction was searched for. The FFT grids are set by hand, so that compared runs share them, and VASP warns wherever one is under its accurate size.", "definitions": "The cell is hexagonal, with 10 atoms. The polar shift is the height of the mobile ion (Cu or Ag) over the middle of the chalcogens' two planes. A wall's energy is half the stripes' over the uniform layer's in the same cell, per length, and is negative if stripes are preferred. The stripes' stray fields and the layer's bending add to it, so it goes on changing with their width. It's a lone wall's only where the stripes reach nearly the whole uniform shift. Its width is twice the uniform shift over the steepest gradient between rows, and so can't be much under their spacing.", "known_errors": ["These walls weren't checked against measurements. Their energy follows the depth of the polar well, which differs widely between the methods."], "walls that start between two rows of mobile ions, in a period of 2 cells": {"energy_of_a_wall_meV_per_A": {"r²SCAN+rVV10": -9.58, "PBEsol": -8.52, "LDA": -5.95}, "share_of_the_uniform_shift_that_the_stripes_reach": {"r²SCAN+rVV10": 1.03, "PBEsol": 1.04, "LDA": 1.03}, "r²SCAN+rVV10": {"distance_between_walls_A": 5.8, "polar_shift_of_each_row_A": [-1.353, 1.353], "polar_shift_with_no_walls_A": 1.313}}, "walls that start between two rows of mobile ions, in a period of 4 cells": {"energy_of_a_wall_meV_per_A": {"r²SCAN+rVV10": -14.31, "PBEsol": -12.61, "LDA": -9.04}, "width_A": {"r²SCAN+rVV10": 5.8, "PBEsol": 5.7, "LDA": 5.7}, "share_of_the_uniform_shift_that_the_stripes_reach": {"r²SCAN+rVV10": 1.02, "PBEsol": 1.04, "LDA": 1.03}, "r²SCAN+rVV10": {"distance_between_walls_A": 11.6, "polar_shift_of_each_row_A": [-1.336, 1.345, 1.336, -1.345], "polar_shift_with_no_walls_A": 1.313}}, "methods_agree_on_its_energy's_sign": "yes", "r²SCAN+rVV10_structure_of_the_wider_stripes_with_walls_between_two_rows_of_mobile_ions": {"cell_A": [[5.7783, -3.3361, 0.0], [23.1132, 13.3444, 0.0], [0.0, 0.0, 18.0]], "fractional_positions": {"Cu": "0.3358 0.0810 0.4308; 0.3343 0.3352 0.5762; 0.3401 0.5810 0.5692; 0.3248 0.8352 0.4238", "In": "0.6552 0.1661 0.5103; 0.6753 0.4156 0.4863; 0.6805 0.6661 0.4897; 0.6623 0.9156 0.5137", "P": "0.9921 0.9999 0.5659; 0.9947 0.9999 0.4414; 0.0041 0.2528 0.5673; 0.0144 0.2475 0.4428; 0.0057 0.4999 0.5586; 0.0081 0.4999 0.4341; 0.9955 0.7475 0.5572; 0.9848 0.7528 0.4327", "Se": "0.9834 0.0802 0.5989; 0.6816 0.0822 0.4052; 0.6770 0.9989 0.5979; 0.9732 0.9226 0.4050; 0.3094 0.9215 0.5993; 0.3260 0.9951 0.4060; 0.9776 0.3382 0.5957; 0.7024 0.3246 0.4039; 0.6860 0.2499 0.6036; 0.9882 0.1689 0.4130; 0.3147 0.1777 0.6090; 0.3384 0.2424 0.4097; 0.9898 0.5822 0.5948; 0.6958 0.5802 0.4011; 0.6935 0.4951 0.5940; 0.0047 0.4215 0.4007; 0.3364 0.4226 0.5950; 0.3274 0.4989 0.4021; 0.9993 0.8246 0.5961; 0.6697 0.8382 0.4043; 0.6921 0.7424 0.5903; 0.9746 0.6777 0.3910; 0.3363 0.6689 0.5870; 0.3146 0.7499 0.3964"}}, "run_times": ["r²SCAN+rVV10 relaxation in VASP, 8 runs (10 to 40 atoms): 282 to 5,476 s each on 32 vCPUs (AMD EPYC, Intel Xeon).", "r²SCAN+rVV10 relaxation in VASP, 2 runs (10 atoms): 647 to 1,571 s each on 16 vCPUs (AMD EPYC).", "PBEsol relaxation in VASP, 2 runs (10 atoms): 614 to 712 s each on 8 vCPUs (AMD EPYC).", "PBEsol relaxation in VASP (10 atoms): 974 s on 16 vCPUs (Intel Xeon).", "PBEsol relaxation in VASP, 6 runs (20 to 40 atoms): 113 to 4,030 s each on 32 vCPUs (AMD EPYC).", "LDA relaxation in VASP, 2 runs (10 atoms): 602 to 770 s each on 8 vCPUs (AMD EPYC).", "LDA relaxation in VASP (10 atoms): 800 s on 16 vCPUs (AMD EPYC).", "LDA relaxation in VASP, 6 runs (20 to 40 atoms): 165 to 6,329 s each on 32 vCPUs (AMD EPYC, Intel Xeon)."]}